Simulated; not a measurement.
{"formula": "BaSi2P2", "space_group": "P4_2mc", "property": "lattice thermal conductivity", "of": {"temperature_K": 300}, "method": {"name": "the phonons' Boltzmann equation with three-phonon, four-phonon and isotope scattering, and wave-like tunnelling between branches, on forces from r²SCAN", "program": "The DFT code, phono3py 4.13 and FourPhonon 1.3, with our own scripts for the force constants", "known_error": "In our test of r²SCAN near 300 K on 44 crystals that are bonded in three dimensions, it lay typically 13% above single crystals' measured values and 50% above polycrystals', and one in ten was off by a factor of 2."}, "notes": ["The crystal is taken as perfectly ordered, and any mixing of its elements on one kind of site, as in a solid solution, would usually lower the conductivity, and greatly if their masses differ widely.", "The conductivity is a mean over directions, for the perfect lattice as it is at 0 K, whether or not that survives to this temperature.", "The force constants were fitted to the forces in 70 randomly displaced supercells, with Born charges found by perturbation theory with r²SCAN.", "The strongest bonds set the cubic forces' share, which says little of a loosely held atom.", "The carriers' medians are weighted by the heat that each mode carries, and that of the free path needn't be the product of the other two. These medians follow whichever modes still carry the heat, so more scattering can raise them.", "Branches are counted from the lowest at each wavevector.", "The phonons' mesh has 343 wavevectors, and a listed mode's share of the heat is that of all its equivalent wavevectors together. The modes nearest Γ also stand for the longer waves that the mesh misses, so their shares, and those of the lowest frequencies, depend on the mesh.", "Tunnelling between branches is in the conductivity, and is left out of the shares of the heat and of the medians.", "An element's sites are numbered in the order in which the structure lists them.", "Wavevectors q are in the reciprocal axes of the conventional cell."], "structure": {"cell": {"a": 7.509, "c": 8.347}, "sites": [["Ba", "2a", 0, 0, 0], ["Ba", "2c", 0, 0.5, 0.0302], ["Si", "4e", 0.1671, 0.5, 0.6136], ["Si", "4e", 0.3347, 0.5, 0.3704], ["P", "8f", 0.2382, 0.257, 0.7578]], "relaxed_in": "r²SCAN", "starting_structure": "a guess, made by putting other elements into another crystal's structure, and relaxing or resizing it with learned potentials"}, "values": {"conductivity_W_per_m_K": 3.4, "conductivity_by_axis_W_per_m_K": {"a": 3.3, "b": 3.3, "c": 3.5}, "isotopically_pure_conductivity_W_per_m_K": 3.4, "conductivity_in_100_nm_grains_W_per_m_K": 1.6, "conductivity_by_axis_within_one_100_nm_grain_W_per_m_K": {"a": 1.7, "b": 1.7, "c": 1.5}, "frequency_below_which_heat_is_carried_in_100_nm_grains_cm-1": {"50%": 51, "90%": 194}, "percent_of_heat_by_the_lowest_three_branches_in_100_nm_grains": 54, "lattice_thermal_diffusivity_mm2_per_s": 2.2, "isochoric_heat_capacity_MJ_per_m3_K": 1.52, "heat_carriers": {"median_free_path_nm": 99, "median_speed_km_per_s": 3.0, "median_lifetime_ps": 33, "percent_of_heat_capacity_that_carries_half_the_heat": 0.19}, "frequency_below_which_heat_is_carried_cm-1": {"50%": 36, "90%": 121}, "percent_of_heat_by_frequency_cm-1": {"0 to 20": 4, "20 to 40": 55, "40 to 60": 20, "60 to 80": 5, "80 to 100": 4, "100 to 120": 2, "120 to 140": 2, "140 to 160": 1, "160 to 180": 1, "180 to 200": 1, "over 200": 4}, "percent_of_heat_by_branch": {"1": 15, "2": 31, "3": 31, "4": 1, "5": 1, "6": 0, "7 to 60": 20}, "modes_that_carry_the_most_heat": [{"branch": 2, "at": "q = (1/7, 0, 1/7)", "equivalent_wavevectors": 8, "frequency_cm-1": 28, "speed_km_per_s": 3.0, "lifetime_ps": 170, "percent_of_heat": 15.5}, {"branch": 3, "at": "q = (1/7, 0, 0)", "equivalent_wavevectors": 4, "frequency_cm-1": 36, "speed_km_per_s": 5.4, "lifetime_ps": 82, "percent_of_heat": 14.7}, {"branch": 3, "at": "q = (0, 0, 1/7)", "equivalent_wavevectors": 2, "frequency_cm-1": 32, "speed_km_per_s": 5.3, "lifetime_ps": 120, "percent_of_heat": 9.2}, {"branch": 3, "at": "q = (1/7, 0, 1/7)", "equivalent_wavevectors": 8, "frequency_cm-1": 47, "speed_km_per_s": 4.8, "lifetime_ps": 20, "percent_of_heat": 4.6}, {"branch": 2, "at": "q = (1/7, 1/7, 0)", "equivalent_wavevectors": 4, "frequency_cm-1": 32, "speed_km_per_s": 3.1, "lifetime_ps": 82, "percent_of_heat": 4.0}, {"branch": 2, "at": "q = (1/7, 1/7, 1/7)", "equivalent_wavevectors": 8, "frequency_cm-1": 36, "speed_km_per_s": 2.8, "lifetime_ps": 35, "percent_of_heat": 2.5}, {"branch": 1, "at": "q = (1/7, 1/7, 1/7)", "equivalent_wavevectors": 8, "frequency_cm-1": 32, "speed_km_per_s": 2.8, "lifetime_ps": 36, "percent_of_heat": 2.5}, {"branch": 1, "at": "q = (1/7, 0, 0)", "equivalent_wavevectors": 4, "frequency_cm-1": 18, "speed_km_per_s": 2.8, "lifetime_ps": 51, "percent_of_heat": 2.4}], "heat_capacity_weighted_anharmonic_linewidth_percent_of_frequency": 1.2, "cubic_forces_at_classical_thermal_displacements_percent_of_harmonic": 18, "four_phonon_percent_of_heat_carrying_phonons_scattering": 7, "tunnelling_percent_of_conductivity": 5}, "ground_state": {"method": "r²SCAN", "program": "dft", "energy_above_hull_meV_per_atom": 0, "magnetic_order": "none"}, "notes_on_the_results": {"notes": ["The conductivity would be 7% higher without four-phonon scattering, and unchanged in the relaxation-time approximation.", "Our own correction for the longest sound waves, which phono3py's mesh samples poorly, gives 21% of the conductivity.", "The grains' walls are taken to scatter every phonon. The conductivity in grains includes 0.17 W/(m K) of tunnelling, which was calculated again with the walls' scattering added to the modes' widths. The values by axis within one grain include tunnelling.", "Tunnelling isn't calculated again for the mean values without four-phonon scattering and with one isotope of each element, but is held at 0.16 W/(m K).", "By the fitted force constants, the lowest optical mode at Γ is 54 cm⁻¹, moving the atoms mostly perpendicular to c, with 99% of its kinetic energy on Ba (67% on Ba1 and 32% on Ba2); and the lowest mode of the waves that double the cell, at X, is 50 cm⁻¹, moving the atoms mostly perpendicular to c, with 93% of its kinetic energy on Ba (75% on Ba1 and 18% on Ba2). A mode can be low because its atoms are heavy, so these shares needn't show which atom is held most loosely.", "A separate calculation of its harmonic spectrum, by frozen waves, found no imaginary mode at its own wavevectors.", "The remaining notes are on the crystal's structure and ground state.", "At its size, the gap in r²SCAN is typically 20 to 40% too narrow, by our tests, and can be under half the real one."]}, "run_times": {"this_property": ["Drawing of randomly displaced supercells: 2 s on 4 vCPUs (Intel Xeon).", "r²SCAN single point, 74 runs: from 7 s (60 atoms, 4 k-points) to 28 s (100 atoms, 9 k-points) on 16 vCPUs, summing to 18 min.", "r²SCAN DFPT permittivity and Born charges with their ground state (20 atoms, 48 k-points, further k-points of its own for the field's response): 55 s on 16 vCPUs (AMD EPYC).", "phono3py and FourPhonon, phonon Boltzmann transport with three-phonon scattering and randomly sampled four-phonon processes, after a fit of force constants to given forces (20 atoms, 343 three-phonon q-points): 2.8 min on 16 vCPUs (Intel Xeon).", "Together these used 5.7 vCPU-hours."]}}